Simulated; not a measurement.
{"series": "On α-AlF₃(01-12) at its sixfold site, one Al atom takes one N₂H₄ after another", "what_changes": "their number", "about": "These values are gathered from the members' own records, and the series may have further members that aren't given here. A pair of members is compared in the methods that have both. The methods disagree on it if two put it in opposite orders, each by more than any stated margin, and it's otherwise too close to tell if one is within that margin. Signs are counted likewise. A percentage is null where the mean size is within the margin. Agreement between methods doesn't show that they're right.", "quantities": [{"quantity": "the energy to take up the last ligand, in eV", "methods_and_checks": ["A model of a step in thermal atomic layer etching. Materials and reagents are varied systematically, so this pair needn't be a known or workable etch. Each value is the energy of its equation's right side less the left, so a large positive one is a very unfavourable step. What isn't in square brackets is a gas. Each gas is the one written molecule, though some would condense or form dimers, as those of Al and Ga do strongly. Plane-wave PAW DFT, with no zero-point terms. Learned potentials proposed the structures, r²SCAN+rVV10 converged them, and any other method is a single point on those. RPBE has no dispersion term, so can put a state that dispersion binds, as it does a large adsorbed molecule, far too high. This sort of step hasn't been checked against measurements on surfaces. With two or more ligands on the atom, one search alone can miss a far lower form. "], "members": [{"member": "1", "note": "[surface] + N₂H₄ → [Al with 1 N₂H₄]. With 1 N₂H₄, 1 of the surface's own F has gone to a new site, and that state's energy includes this, on which the methods can differ much. By a learned potential, the surface with 1 N₂H₄ on its Al atom is metastable by about 0.3 eV.", "r²SCAN+rVV10": -2.7, "HSE06-D3(BJ)": -2.44, "rev-vdW-DF2": -2.44, "RPBE": -1.47, "ωB97M-V": -2.6}, {"member": "2", "note": "[Al with 1 N₂H₄] + N₂H₄ → [Al with 2 N₂H₄]. With 1 N₂H₄, 1 of the surface's own F has gone to a new site, and that state's energy includes this, on which the methods can differ much. With 2 N₂H₄, the Al atom has moved 2.8 Å from its site, and is already partly removed. By a learned potential, the surface with 2 N₂H₄ on its Al atom is metastable by about 1.5 eV.", "r²SCAN+rVV10": -0.78, "HSE06-D3(BJ)": -0.87, "rev-vdW-DF2": -0.86, "RPBE": -0.82, "ωB97M-V": -0.76}], "agreement": {"margin": 0.03, "all methods but RPBE": {"on_each_member's_sign": {"agree": 2, "disagree": 0}, "on_each_pair's_order": {"agree": 1, "disagree": 0}}, "all methods": {"on_each_member's_sign": {"agree": 2, "disagree": 0}, "on_each_pair's_order": {"agree": 1, "disagree": 0}}, "HSE06-D3(BJ) against r²SCAN+rVV10": {"on_each_member's_sign": {"agree": 2, "disagree": 0}, "on_each_pair's_order": {"agree": 1, "disagree": 0}, "mean_difference": 0.085, "mean_absolute_difference_as_percent_of_the_mean_size": 10.1, "mean_absolute_difference_in_changes_between_members_as_percent_of_their_mean_size": 18.2}, "rev-vdW-DF2 against r²SCAN+rVV10": {"on_each_member's_sign": {"agree": 2, "disagree": 0}, "on_each_pair's_order": {"agree": 1, "disagree": 0}, "mean_difference": 0.09, "mean_absolute_difference_as_percent_of_the_mean_size": 9.8, "mean_absolute_difference_in_changes_between_members_as_percent_of_their_mean_size": 17.7}, "ωB97M-V against r²SCAN+rVV10": {"on_each_member's_sign": {"agree": 2, "disagree": 0}, "on_each_pair's_order": {"agree": 1, "disagree": 0}, "mean_difference": 0.06, "mean_absolute_difference_as_percent_of_the_mean_size": 3.4, "mean_absolute_difference_in_changes_between_members_as_percent_of_their_mean_size": 4.2}, "RPBE against r²SCAN+rVV10": {"on_each_member's_sign": {"agree": 2, "disagree": 0}, "on_each_pair's_order": {"agree": 1, "disagree": 0}, "mean_difference": 0.595, "mean_absolute_difference_as_percent_of_the_mean_size": 36.5, "mean_absolute_difference_in_changes_between_members_as_percent_of_their_mean_size": 66.1}}}, {"quantity": "the energy for the atom to leave with its ligands, in eV", "methods_and_checks": ["A model of a step in thermal atomic layer etching. Materials and reagents are varied systematically, so this pair needn't be a known or workable etch. Each value is the energy of its equation's right side less the left, so a large positive one is a very unfavourable step. What isn't in square brackets is a gas. Each gas is the one written molecule, though some would condense or form dimers, as those of Al and Ga do strongly. Plane-wave PAW DFT, with no zero-point terms. Learned potentials proposed the structures, r²SCAN+rVV10 converged them, and any other method is a single point on those. RPBE has no dispersion term, so can put a state that dispersion binds, as it does a large adsorbed molecule, far too high. This sort of step hasn't been checked against measurements on surfaces. With two or more ligands on the atom, one search alone can miss a far lower form. "], "members": [{"member": "1", "note": "[Al with 1 N₂H₄] → [vacancy] + AlF₃(N₂H₄). With 1 N₂H₄, 1 of the surface's own F has gone to a new site, and that state's energy includes this, on which the methods can differ much. By a learned potential, the surface with 1 N₂H₄ on its Al atom is metastable by about 0.3 eV. In r²SCAN+rVV10 the vacancy can heal by 0.8 eV.", "r²SCAN+rVV10": 6.53, "HSE06-D3(BJ)": 5.93, "rev-vdW-DF2": 5.53, "RPBE": 3.33, "ωB97M-V": 6.32}, {"member": "2", "note": "[Al with 2 N₂H₄] → [vacancy] + AlF₃(N₂H₄)₂. With 2 N₂H₄, the Al atom has moved 2.8 Å from its site, and is already partly removed. By a learned potential, the surface with 2 N₂H₄ on its Al atom is metastable by about 1.5 eV. In r²SCAN+rVV10 the vacancy can heal by 0.8 eV.", "r²SCAN+rVV10": 6.2, "HSE06-D3(BJ)": 5.8, "rev-vdW-DF2": 5.43, "RPBE": 3.5, "ωB97M-V": 6.03}], "agreement": {"margin": 0.03, "all methods but RPBE": {"on_each_member's_sign": {"agree": 2, "disagree": 0}, "on_each_pair's_order": {"agree": 1, "disagree": 0}}, "all methods": {"on_each_member's_sign": {"agree": 2, "disagree": 0}, "on_each_pair's_order": {"agree": 0, "disagree": 1}}, "HSE06-D3(BJ) against r²SCAN+rVV10": {"on_each_member's_sign": {"agree": 2, "disagree": 0}, "on_each_pair's_order": {"agree": 1, "disagree": 0}, "mean_difference": -0.5, "mean_absolute_difference_as_percent_of_the_mean_size": 7.9, "mean_absolute_difference_in_changes_between_members_as_percent_of_their_mean_size": 60.6}, "rev-vdW-DF2 against r²SCAN+rVV10": {"on_each_member's_sign": {"agree": 2, "disagree": 0}, "on_each_pair's_order": {"agree": 1, "disagree": 0}, "mean_difference": -0.885, "mean_absolute_difference_as_percent_of_the_mean_size": 13.9, "mean_absolute_difference_in_changes_between_members_as_percent_of_their_mean_size": 69.7}, "ωB97M-V against r²SCAN+rVV10": {"on_each_member's_sign": {"agree": 2, "disagree": 0}, "on_each_pair's_order": {"agree": 1, "disagree": 0}, "mean_difference": -0.19, "mean_absolute_difference_as_percent_of_the_mean_size": 3.0, "mean_absolute_difference_in_changes_between_members_as_percent_of_their_mean_size": 12.1}, "RPBE against r²SCAN+rVV10": {"on_each_member's_sign": {"agree": 2, "disagree": 0}, "on_each_pair's_order": {"agree": 0, "disagree": 1}, "mean_difference": -2.95, "mean_absolute_difference_as_percent_of_the_mean_size": 46.3, "mean_absolute_difference_in_changes_between_members_as_percent_of_their_mean_size": 151.5}}}, {"quantity": "the energy of the whole removal from this site, in eV", "methods_and_checks": ["A model of a step in thermal atomic layer etching. Materials and reagents are varied systematically, so this pair needn't be a known or workable etch. Each value is the energy of its equation's right side less the left, so a large positive one is a very unfavourable step. What isn't in square brackets is a gas. Each gas is the one written molecule, though some would condense or form dimers, as those of Al and Ga do strongly. Plane-wave PAW DFT, with no zero-point terms. Learned potentials proposed the structures, r²SCAN+rVV10 converged them, and any other method is a single point on those. RPBE has no dispersion term, so can put a state that dispersion binds, as it does a large adsorbed molecule, far too high. This sort of step hasn't been checked against measurements on surfaces. With two or more ligands on the atom, one search alone can miss a far lower form. "], "members": [{"member": "1", "note": "[surface] + N₂H₄ → [vacancy] + AlF₃(N₂H₄). In r²SCAN+rVV10 the vacancy can heal by 0.8 eV.", "r²SCAN+rVV10": 3.84, "HSE06-D3(BJ)": 3.5, "rev-vdW-DF2": 3.09, "RPBE": 1.86, "ωB97M-V": 3.71}, {"member": "2", "note": "[surface] + 2 N₂H₄ → [vacancy] + AlF₃(N₂H₄)₂. In r²SCAN+rVV10 the vacancy can heal by 0.8 eV.", "r²SCAN+rVV10": 2.73, "HSE06-D3(BJ)": 2.49, "rev-vdW-DF2": 2.13, "RPBE": 1.2, "ωB97M-V": 2.67}], "agreement": {"margin": 0.03, "all methods but RPBE": {"on_each_member's_sign": {"agree": 2, "disagree": 0}, "on_each_pair's_order": {"agree": 1, "disagree": 0}}, "all methods": {"on_each_member's_sign": {"agree": 2, "disagree": 0}, "on_each_pair's_order": {"agree": 1, "disagree": 0}}, "HSE06-D3(BJ) against r²SCAN+rVV10": {"on_each_member's_sign": {"agree": 2, "disagree": 0}, "on_each_pair's_order": {"agree": 1, "disagree": 0}, "mean_difference": -0.29, "mean_absolute_difference_as_percent_of_the_mean_size": 8.8, "mean_absolute_difference_in_changes_between_members_as_percent_of_their_mean_size": 9.0}, "rev-vdW-DF2 against r²SCAN+rVV10": {"on_each_member's_sign": {"agree": 2, "disagree": 0}, "on_each_pair's_order": {"agree": 1, "disagree": 0}, "mean_difference": -0.675, "mean_absolute_difference_as_percent_of_the_mean_size": 20.5, "mean_absolute_difference_in_changes_between_members_as_percent_of_their_mean_size": 13.5}, "ωB97M-V against r²SCAN+rVV10": {"on_each_member's_sign": {"agree": 2, "disagree": 0}, "on_each_pair's_order": {"agree": 1, "disagree": 0}, "mean_difference": -0.095, "mean_absolute_difference_as_percent_of_the_mean_size": 2.9, "mean_absolute_difference_in_changes_between_members_as_percent_of_their_mean_size": 6.3}, "RPBE against r²SCAN+rVV10": {"on_each_member's_sign": {"agree": 2, "disagree": 0}, "on_each_pair's_order": {"agree": 1, "disagree": 0}, "mean_difference": -1.75, "mean_absolute_difference_as_percent_of_the_mean_size": 53.4, "mean_absolute_difference_in_changes_between_members_as_percent_of_their_mean_size": 40.5}}}, {"quantity": "the energy of the whole removal from the bulk crystal, in eV", "methods_and_checks": ["A model of a step in thermal atomic layer etching. Materials and reagents are varied systematically, so this pair needn't be a known or workable etch. Each value is the energy of its equation's right side less the left, so a large positive one is a very unfavourable step. What isn't in square brackets is a gas. Each gas is the one written molecule, though some would condense or form dimers, as those of Al and Ga do strongly. Plane-wave PAW DFT, with no zero-point terms. Learned potentials proposed the structures, r²SCAN+rVV10 converged them, and any other method is a single point on those. RPBE has no dispersion term, so can put a state that dispersion binds, as it does a large adsorbed molecule, far too high. This sort of step hasn't been checked against measurements on surfaces. With two or more ligands on the atom, one search alone can miss a far lower form. "], "members": [{"member": "1", "note": "[Al's share of the crystal] + N₂H₄ → AlF₃(N₂H₄).", "r²SCAN+rVV10": 1.51, "HSE06-D3(BJ)": 1.33, "rev-vdW-DF2": 1.11, "RPBE": 0.36, "ωB97M-V": 1.45}, {"member": "2", "note": "[Al's share of the crystal] + 2 N₂H₄ → AlF₃(N₂H₄)₂.", "r²SCAN+rVV10": 0.4, "HSE06-D3(BJ)": 0.32, "rev-vdW-DF2": 0.14, "RPBE": -0.3, "ωB97M-V": 0.41}], "agreement": {"margin": 0.03, "all methods but RPBE": {"on_each_member's_sign": {"agree": 2, "disagree": 0}, "on_each_pair's_order": {"agree": 1, "disagree": 0}}, "all methods": {"on_each_member's_sign": {"agree": 1, "disagree": 1}, "on_each_pair's_order": {"agree": 1, "disagree": 0}}, "HSE06-D3(BJ) against r²SCAN+rVV10": {"on_each_member's_sign": {"agree": 2, "disagree": 0}, "on_each_pair's_order": {"agree": 1, "disagree": 0}, "mean_difference": -0.13, "mean_absolute_difference_as_percent_of_the_mean_size": 13.6, "mean_absolute_difference_in_changes_between_members_as_percent_of_their_mean_size": 9.0}, "rev-vdW-DF2 against r²SCAN+rVV10": {"on_each_member's_sign": {"agree": 2, "disagree": 0}, "on_each_pair's_order": {"agree": 1, "disagree": 0}, "mean_difference": -0.33, "mean_absolute_difference_as_percent_of_the_mean_size": 34.6, "mean_absolute_difference_in_changes_between_members_as_percent_of_their_mean_size": 12.6}, "ωB97M-V against r²SCAN+rVV10": {"on_each_member's_sign": {"agree": 2, "disagree": 0}, "on_each_pair's_order": {"agree": 1, "disagree": 0}, "mean_difference": -0.025, "mean_absolute_difference_as_percent_of_the_mean_size": 3.7, "mean_absolute_difference_in_changes_between_members_as_percent_of_their_mean_size": 6.3}, "RPBE against r²SCAN+rVV10": {"on_each_member's_sign": {"agree": 1, "disagree": 1}, "on_each_pair's_order": {"agree": 1, "disagree": 0}, "mean_difference": -0.925, "mean_absolute_difference_as_percent_of_the_mean_size": 96.9, "mean_absolute_difference_in_changes_between_members_as_percent_of_their_mean_size": 40.5}}}]}